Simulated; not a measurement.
{"formula": "Y2Pd12Sn7", "space_group": "P-3", "property": "plasma frequency and Fermi velocity", "method": {"name": "r²SCAN", "program": "The DFT code and BoltzTraP2 26.3.1", "known_error": "In our tests on 28 metals, its plasma frequencies missed the measured ones by 13% in the median and were mostly too high, most of all in the magnets Fe and FeSn, at 1.7 and 2.6 times the measured."}, "notes": ["BoltzTraP2 interpolated the bands from 2066 irreducible k-points. The sums over the Fermi surface are at 300 K, without spin–orbit coupling. The plasma frequency is Drude's, unscreened. All electrons are taken to have one mean free path λ, which isn't calculated. Correlations that make electrons heavier are left out."], "values": {"plasma_frequency_eV": 2.78, "rms_fermi_velocity_1e5_m_per_s": 4.24, "resistivity_times_mean_free_path_1e-16_ohm_m2": 28.7, "lowest_plasma_frequency_eV": 2.63, "highest_plasma_frequency_eV": 3.07, "resistivity_times_mean_free_path_along_best_axis_1e-16_ohm_m2": 26.4, "resistivity_times_mean_free_path_along_worst_axis_1e-16_ohm_m2": 29.9}, "structure": {"cell": {"a": 10.865, "c": 3.919}, "sites": [["Y", "2d", "1/3", "2/3", 0.2572], ["Pd", "6g", 0.0681, 0.4442, 0.7465], ["Pd", "6g", 0.1116, 0.2576, 0.2597], ["Sn", "1a", 0, 0, 0], ["Sn", "6g", 0.1166, 0.7075, 0.757]], "relaxed_in": "r²SCAN", "starting_structure": "a guess, made by putting other elements into a known structure and scaling its cell"}, "ground_state": {"method": "r²SCAN", "program": "dft", "energy_above_hull_meV_per_atom": 57, "magnetic_order": "none"}, "notes_on_the_results": {"notes": ["The plasma frequency is 2.63 eV in the ab plane and 3.07 along c, with a root mean square of 2.78. On their own k-mesh, these sums have 0.31 states per eV and atom at the Fermi level.", "The resistivity times λ is 29.9 × 10⁻¹⁶ Ω m² in the ab plane and 26.4 along c, with a harmonic mean of 28.7."]}, "run_times": {"this_property": ["r²SCAN single point with band energies, 13 runs (21 atoms, 144 k-points): from 23 s (bands at 38 k-points) to 2.7 min (bands at 517 k-points) on 16 vCPUs (Intel Xeon), summing to 20 min.", "BoltzTraP2, band interpolation and Boltzmann transport, 5 runs (21 atoms, 10 bands): from 3 s (38 irreducible k-points) to 27 s (2,066 irreducible k-points) on 4 vCPUs (AMD EPYC), summing to 43 s.", "Together these used 5.5 vCPU-hours."]}}